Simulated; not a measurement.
{"series": "Adsorption of the hydrides of Si, P, S and Cl on fluorinated wurtzite ZnO(10-10), with 11.9 F per nm², beyond DFT", "what_changes": "the element", "about": "These values are gathered from the members' own records, and the series may have further members that aren't given here. A pair of members is compared in the methods that have both. The methods disagree on it if two put it in opposite orders, each by more than any stated margin, and it's otherwise too close to tell if one is within that margin. Signs are counted likewise. A percentage is null where the mean size is within the margin. Agreement between methods doesn't show that they're right.", "quantities": [{"quantity": "adsorption energy, in eV", "methods_and_checks": ["Plane-wave PAW DFT, with one adsorbate in a periodic slab's cell. A learned potential proposed the poses, r²SCAN+rVV10 relaxed the best, and the other functionals took its lowest structure, which they relaxed again on metals and left as it was elsewhere, so another form may be lower in them. Each value is for the lowest structure found in which the adsorbate stays whole, counted from the clean slab and the free adsorbate, and is negative for binding. A member that reacted in every start, or in effect in its lowest structure, is missing. Reactions weren't searched for and no barrier was calculated, so a member with no remark on a lower product may be only metastable too. Members can also differ in their cell, as each one's coverage shows, and unlike surfaces in their slab's thickness and in how fully they're ended. The methods beyond DFT are single points on r²SCAN+rVV10's structures. The RPA takes the whole slab and PBEsol's orbitals, and rSE adds renormalised single excitations. A CCSD(T)-corrected value is RPA+rSE's on the slab, or failing that r²SCAN+rVV10's, plus CCSD(T)'s difference from it on a capped cluster."], "members": [{"member": "SiH4", "note": "0.7 per nm²; H partly bonded to the surface's Zn at 2.08 Å; counted from a metastable form of the clean slab; in r²SCAN+rVV10 its class is unchecked against measurements; in RPA+rSE its class is unchecked against measurements; a value beyond DFT has a doubt", "RPA+rSE": -0.31, "RPA": -0.15, "r²SCAN+rVV10": -0.37, "rev-vdW-DF2": -0.24, "RPBE-D3": -0.26, "HSE06-D3": -0.34, "ωB97M-V": -0.33}, {"member": "H2S", "note": "0.7 per nm²; S bonded to the surface's Zn at 2.36 Å, hydrogen-bonded, with 1 Zn–O bond of the slab opened; counted from a metastable form of the clean slab; in r²SCAN+rVV10 its class is unchecked against measurements; in RPA+rSE its class is unchecked against measurements", "RPA+rSE": -0.72, "RPA": -0.61, "r²SCAN+rVV10": -0.85, "rev-vdW-DF2": -0.83, "RPBE-D3": -0.8, "HSE06-D3": -0.82, "ωB97M-V": -0.77}, {"member": "HCl", "note": "0.7 per nm²; hydrogen-bonded; counted from a metastable form of the clean slab; the search also met a lower product of a reaction, at -1.73 eV in r²SCAN+rVV10; in r²SCAN+rVV10 its class is unchecked against measurements; in RPA+rSE its class is unchecked against measurements; a value beyond DFT has a doubt", "RPA+rSE": -0.38, "RPA": -0.2, "r²SCAN+rVV10": -0.46, "rev-vdW-DF2": -0.3, "RPBE-D3": -0.24, "HSE06-D3": -0.35, "ωB97M-V": -0.38}], "agreement": {"margin": 0.05, "all methods": {"on_each_member's_sign": {"agree": 3, "disagree": 0}, "on_each_pair's_order": {"agree": 2, "disagree": 0, "too_close_to_tell": 1}}, "RPA against RPA+rSE": {"on_each_member's_sign": {"agree": 3, "disagree": 0}, "on_each_pair's_order": {"agree": 2, "disagree": 0, "too_close_to_tell": 1}, "mean_difference": 0.15, "mean_absolute_difference_as_percent_of_the_mean_size": 31.9, "mean_absolute_difference_in_changes_between_members_as_percent_of_their_mean_size": 17.1}, "r²SCAN+rVV10 against RPA+rSE": {"on_each_member's_sign": {"agree": 3, "disagree": 0}, "on_each_pair's_order": {"agree": 3, "disagree": 0}, "mean_difference": -0.09, "mean_absolute_difference_as_percent_of_the_mean_size": 19.1, "mean_absolute_difference_in_changes_between_members_as_percent_of_their_mean_size": 17.1}, "rev-vdW-DF2 against RPA+rSE": {"on_each_member's_sign": {"agree": 3, "disagree": 0}, "on_each_pair's_order": {"agree": 3, "disagree": 0}, "mean_difference": 0.0133, "mean_absolute_difference_as_percent_of_the_mean_size": 18.4, "mean_absolute_difference_in_changes_between_members_as_percent_of_their_mean_size": 46.3}, "RPBE-D3 against RPA+rSE": {"on_each_member's_sign": {"agree": 3, "disagree": 0}, "on_each_pair's_order": {"agree": 2, "disagree": 0, "too_close_to_tell": 1}, "mean_difference": 0.0367, "mean_absolute_difference_as_percent_of_the_mean_size": 19.1, "mean_absolute_difference_in_changes_between_members_as_percent_of_their_mean_size": 53.7}, "HSE06-D3 against RPA+rSE": {"on_each_member's_sign": {"agree": 3, "disagree": 0}, "on_each_pair's_order": {"agree": 2, "disagree": 0, "too_close_to_tell": 1}, "mean_difference": -0.0333, "mean_absolute_difference_as_percent_of_the_mean_size": 11.3, "mean_absolute_difference_in_changes_between_members_as_percent_of_their_mean_size": 31.7}, "ωB97M-V against RPA+rSE": {"on_each_member's_sign": {"agree": 3, "disagree": 0}, "on_each_pair's_order": {"agree": 2, "disagree": 0, "too_close_to_tell": 1}, "mean_difference": -0.0233, "mean_absolute_difference_as_percent_of_the_mean_size": 5.0, "mean_absolute_difference_in_changes_between_members_as_percent_of_their_mean_size": 12.2}}}]}